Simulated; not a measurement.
{"formula": "Bi2O2(SeO4)", "space_group": "Ccce", "property": "infrared spectrum", "method": {"name": "r²SCAN, from the harmonic vibrations at Γ and the Born charges", "program": "dft", "known_error": "In our tests of r²SCAN on 200 measured infrared and Raman lines of 41 crystals, half of the frequencies were within 1.6% and nine in ten within 7%, soft ones worst, but no intensity was compared with a measurement."}, "notes": ["By symmetry, the optical modes are 5Ag + 7B1g + 7B2g + 8B3g, seen in Raman spectra alone; 6B1u + 6B2u + 7B3u, seen in infrared spectra alone; and 5Au, seen in neither.", "The lines are at their harmonic, transverse frequencies. Stability away from Γ wasn't calculated. Only some are described one by one, mostly the strongest. Intensities are areas, averaged over directions and for a mole of the formula as it's written. A relative one has the largest as 100, and is null where symmetry forbids the line. Brackets give the direction of the field that is absorbed. Only the main shares of the kinetic energy are given. A line with no motion named may still stretch bonds.", "The values leave out spin–orbit coupling.", "The remaining notes are on the crystal's structure and ground state.", "With spin–orbit coupling a gap in r²SCAN is usually too narrow, so it needn't be nearer the real one than the gap without."], "caution": "Some of these results are doubtful; see the notes after them.", "values": {"infrared_active_lines": 19, "strongest_line_cm-1": 859, "its_intensity_km_per_mol": 1208, "total_intensity_km_per_mol": 8304, "highest_polar_longitudinal_frequency_cm-1": 924, "lines": [{"frequency_cm-1": 36, "symmetry": "B3g", "relative_intensity": null, "raman_active": true, "kinetic_energy": "Bi 93%"}, {"frequency_cm-1": 94, "symmetry": "B1u (∥ c)", "relative_intensity": 37, "raman_active": false, "kinetic_energy": "O 92%", "motion": "turns SeO₄ groups"}, {"frequency_cm-1": 109, "symmetry": "B2u (∥ b)", "relative_intensity": 37, "raman_active": false, "kinetic_energy": "O 43%, Se 30%, Bi 26%", "motion": "shifts SeO₄ groups"}, {"frequency_cm-1": 198, "symmetry": "B3u (∥ a)", "relative_intensity": 52, "raman_active": false, "kinetic_energy": "O 92%", "motion": "stretches Bi–O"}, {"frequency_cm-1": 235, "symmetry": "B1u (∥ c)", "relative_intensity": 99, "raman_active": false, "kinetic_energy": "O 89%", "motion": "stretches Bi–O"}, {"frequency_cm-1": 297, "symmetry": "B3u (∥ a)", "relative_intensity": 46, "raman_active": false, "kinetic_energy": "O 95%", "motion": "stretches Bi–O"}, {"frequency_cm-1": 397, "symmetry": "B2u (∥ b)", "relative_intensity": 70, "raman_active": false, "kinetic_energy": "O 71%, Se 29%"}, {"frequency_cm-1": 779, "symmetry": "B3u (∥ a)", "relative_intensity": 64, "raman_active": false, "kinetic_energy": "O 81%, Se 19%", "motion": "stretches Se–O antisymmetrically"}, {"frequency_cm-1": 779, "symmetry": "B1u (∥ c)", "relative_intensity": 60, "raman_active": false, "kinetic_energy": "O 81%, Se 19%", "motion": "stretches Se–O antisymmetrically"}, {"frequency_cm-1": 859, "symmetry": "B2u (∥ b)", "relative_intensity": 100, "raman_active": false, "kinetic_energy": "O 77%, Se 23%", "motion": "stretches Se–O antisymmetrically"}], "all_absorbing_lines_cm-1": [62, 72, 76, 94, 97, 109, 158, 162, 198, 224, 235, 297, 382, 384, 397, 463, 779, 779, 859], "their_relative_intensities": [9, 22, 22, 37, 33, 37, 0, 0, 52, 1, 99, 46, 15, 11, 70, 11, 64, 60, 100]}, "structure": {"origin_choice": 2, "cell": {"a": 5.727, "b": 15.22, "c": 5.746}, "sites": [["Bi", "8f", 0, 0.5788, 0.25], ["Se", "4a", 0, 0.25, 0.25], ["O", "8h", 0.25, 0, 0.0115], ["O", "16i", 0.1569, 0.1803, 0.4063]], "relaxed_in": "r²SCAN", "starting_structure": "a guess, made by putting other elements into another crystal's structure, and relaxing or resizing it with learned potentials"}, "ground_state": {"method": "r²SCAN", "program": "dft", "energy_above_hull_meV_per_atom": 8, "magnetic_order": "none"}, "notes_on_the_results": {"notes": ["The second strongest line, at 235 cm⁻¹, is 99% as strong as the strongest, so a small error could make them change places.", "The Born charges, as means over directions and each element's atoms, are 4.84 for Bi, 4.34 for Se and −2.34 for O.", "The remaining notes are on the crystal's structure and ground state.", "Without spin–orbit coupling, a wide gap in r²SCAN of an oxide of Bi is typically within about 10% of the measured edge of absorption."]}, "run_times": {"this_property": ["r²SCAN DFPT Γ-point phonons, permittivity and Born charges with their ground state (18 atoms, 75 k-points, 144-point k-mesh for the field's response in a reduced basis): 9.3 min on 16 vCPUs (Intel Xeon)."]}}